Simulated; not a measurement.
{"property": "how strain changes a point defect's energies", "host": "silicon", "formula": "Si", "defect": "In on a site of Si paired with an interstitial F", "symbol": "In_Si–F_i", "method": "Plane-wave PAW DFT, in a supercell of 256 sites with one k-point away from Γ, Gaussian smearing of 0.01 eV and no symmetry, at 0 K and without vibrations, dispersion or spin–orbit coupling. Each charge starts from its own lowest site, structure and spin, which a search of many sites, rebonded shapes and random moves had found in r²SCAN and HSE06, without strain and with an older build. HSE06 relaxed the atoms to 0.005 eV/Å without strain, and to 0.01 at each strain of the series. DD-r²SCAN and r²SCAN each moved the atoms again, without strain. Each method has its own lattice and elastic constants, and its cutoff's middle is 510 eV in HSE06, 570 eV in DD-r²SCAN and 570 eV in r²SCAN. DD-r²SCAN is a dielectric-dependent global hybrid on r²SCAN, whose 8.5% of exact exchange is the inverse of r²SCAN's optical permittivity. G₀W₀ gives only the slope of the host's gap, on r²SCAN's orbitals and lattice and among 6×6×6 k-points, and warned that its gap or screening isn't converged. Each relaxed cell was searched for lower electronic states. A strained one starts from the unstrained structure and magnetic order, so another form may come lower under strain. Dipoles come from the stress less the perfect supercell's, averaged over the defect's own symmetry.", "known_error": "Against measurements, and as a share of their mean size, HSE06 missed the volumes of 12 dopants in Si, Ge, GaAs and diamond by 20% on average, the pressure shifts of 16 levels in Si, Ge, GaAs and InP by 19%, and the traceless dipoles of 6 defects in Si and diamond by 26%, with every clear sign right. Most of those levels' shifts are largely the band's own. No other host was checked, and so no oxide or nitride.", "definitions": "Strain and stress are positive in tension. The conventional cell's a lies along x and its b in the plane of x and y, and tensors are listed as xx, yy, zz, yz, xz and xy. The elastic dipole is minus the formation energy's slope in the strain, with the atoms' chemical potentials fixed. The relaxation volume is that energy's slope in the pressure, where 1 Å³ is 6.24 meV/GPa. It's the crystal's change of volume at a fixed number of sites. An atom's listed neighbours are only its nearest, and may leave out bonds that are over about a tenth longer. Under biaxial strain the crystal is a film on the named plane with a free face, and under uniaxial stress a bar along the named direction with free sides, both by linear elasticity. Slopes are for the printed orientation under each equivalent plane or direction. The series takes at each sign the one that lowers the energy most, as if the defect could turn.", "notes": ["At a biaxial strain of +1% in HSE06, the charge 0 may have changed its form, as an atom moved 0.42 Å.", "At a biaxial strain of +2% in HSE06, the charge 0 may have changed its form, as an atom moved 0.44 Å.", "At a uniaxial strain of +1% in HSE06, the charge 0 may have changed its form, as an atom moved 0.42 Å."], "host_crystal": {"space_group": "Fd-3m", "a_b_c_Å": {"HSE06": [5.439, 5.439, 5.439], "DD-r²SCAN": [5.438, 5.438, 5.438], "r²SCAN": [5.444, 5.444, 5.444]}, "volume_per_atom_Å3": {"HSE06": 20.11, "DD-r²SCAN": 20.1, "r²SCAN": 20.17}, "bulk_modulus_GPa": {"HSE06": 98, "DD-r²SCAN": 99, "r²SCAN": 97}, "elastic_constants_in_HSE06_GPa": {"C11": 169, "C12": 63, "C44": 81}, "band_gap_eV": {"HSE06": 1.14, "DD-r²SCAN": 1.13, "r²SCAN": 0.77}, "gap_under_pressure_meV_per_GPa": {"HSE06": -17.8, "DD-r²SCAN": -17.0, "r²SCAN": -17.7, "G₀W₀": -15.4}}, "states": [{"charge": 0, "net_spin_μB": 0, "structure_in_HSE06": {"point_group_within_0.04_Å": "m", "in_words": "One In has 1 F at 2.17 Å and 3 Si at 2.48 to 2.50 Å, and lies 0.83 Å from a site of Si, which in the perfect crystal has 4 neighbours at a mean 2.35 Å. One F lies between the sites, with 1 Si at 1.64 Å and 1 In at 2.17 Å. The host's other largest moves are Si by 0.54 Å and Si by 0.31 Å.", "nearest_atoms_Å": ["F -0.52 0.52 0.79", "In 0.52 -0.52 -0.79", "Si -1.59 1.59 1.42", "Si -1.46 -1.59 -1.83", "Si 1.59 1.46 -1.83", "Si 1.62 -1.62 1.17"]}, "elastic_dipole_eV": {"HSE06": [14.2, 14.2, 14.9, 3.3, -3.3, -2.1], "DD-r²SCAN": [14.1, 14.1, 14.8, 3.3, -3.3, -2.0], "r²SCAN": [13.8, 13.8, 14.6, 3.3, -3.3, -1.9]}, "relaxation_volume_Å3": {"HSE06": 23.6, "DD-r²SCAN": 23.2, "r²SCAN": 23.3}, "slopes_of_the_formation_energy": {"meV_per_%_of_biaxial_strain": {"(0 0 1)": {"HSE06": -173, "DD-r²SCAN": -173, "r²SCAN": -170}, "(0 1 0), (1 0 0)": {"HSE06": -186, "DD-r²SCAN": -186, "r²SCAN": -183}}, "meV_per_%_of_strain_under_uniaxial_stress": {"[1 1 0]": {"HSE06": -58, "DD-r²SCAN": -60, "r²SCAN": -59}, "[1 -1 0]": {"HSE06": -103, "DD-r²SCAN": -102, "r²SCAN": -100}, "[1 0 -1], [0 1 1]": {"HSE06": -122, "DD-r²SCAN": -122, "r²SCAN": -120}, "[1 0 1], [0 1 -1]": {"HSE06": -52, "DD-r²SCAN": -52, "r²SCAN": -51}}}}], "agreement_of_the_methods": "Each of the defect's volumes and slopes has 3 methods. Of the 7 that aren't close to zero, they agree on every sign, and their range is a median 2% of the largest size.", "series_in_HSE06": {"hydrostatic_pressure": {"volume_change_%": [-1.5, 0.0, 1.5], "pressure_GPa": [1.52, 0.0, -1.42], "band_gap_eV": [1.109, 1.136, 1.162], "charge_0": {"change_in_formation_energy_meV": [218, 0, -215], "mean_distance_from_In_to_its_1_nearest_F_Å": [2.165, 2.166, 2.168], "mean_distance_from_F_to_its_1_nearest_Si_Å": [1.642, 1.641, 1.64]}}, "biaxial_strain_on_(0 0 1)_unless_another_is_named": {"strain_%": [-2.0, -1.0, 0.0, 1.0, 2.0], "stress_GPa": [-3.92, -1.9, 0.0, 1.8, 3.49], "volume_change_per_unit_strain": 1.26, "band_gap_eV": [0.89, 1.015, 1.136, 0.965, 0.8], "charge_0": {"plane": ["(0 0 1)", "(0 0 1)", null, "(0 1 0)", "(0 1 0)"], "change_in_formation_energy_meV": [334, 170, 0, -196, -398], "mean_distance_from_In_to_its_1_nearest_F_Å": [2.172, 2.168, 2.166, 2.173, 2.184], "mean_distance_from_F_to_its_1_nearest_Si_Å": [1.642, 1.642, 1.641, 1.642, 1.644]}}, "uniaxial_stress_along_[1 1 0]_unless_another_is_named": {"strain_%": [-1.0, 0.0, 1.0], "stress_GPa": [-1.76, 0.0, 1.7], "volume_change_per_unit_strain": 0.59, "band_gap_eV": [1.027, 1.136, 1.048], "charge_0": {"direction": ["[1 0 1]", null, "[1 0 -1]"], "change_in_formation_energy_meV": [51, 0, -132], "mean_distance_from_In_to_its_1_nearest_F_Å": [2.168, 2.166, 2.175], "mean_distance_from_F_to_its_1_nearest_Si_Å": [1.641, 1.641, 1.642]}}}, "run_times": ["HSE06 relaxation and search for lower states of the perfect supercell, in the DFT code (256 atoms): 48 s on one H200.", "HSE06 relaxation and search for lower states, in the DFT code, in which at least one calculation stopped for want of memory (257 atoms): 2,045 s on 16 vCPUs (Intel Xeon 6975P-C).", "HSE06 relaxation and search for lower states, in the DFT code (257 atoms): 2,119 s on 32 vCPUs (Intel Xeon).", "HSE06 relaxations and searches for lower states under strain of the perfect supercell, in the DFT code, 5 runs (256 atoms): 78 to 147 s each on one H200.", "HSE06 relaxations and searches for lower states under strain, in the DFT code (257 atoms): 416 s on one H100.", "DD-r²SCAN relaxation and search for lower states of the perfect supercell, in the DFT code (256 atoms): 62 s on one H200.", "DD-r²SCAN relaxation and search for lower states, in the DFT code (257 atoms): 70 s on one H100.", "r²SCAN relaxation and search for lower states of the perfect supercell, in the DFT code (256 atoms): 229 s on 16 vCPUs (AMD EPYC).", "r²SCAN relaxation and search for lower states, in the DFT code (257 atoms): 514 s on 16 vCPUs (Intel Xeon)."]}